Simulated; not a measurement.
{"formula": "BaY5Ag6", "space_group": "Cmmm", "property": "plasma frequency and Fermi velocity", "method": {"name": "r²SCAN", "program": "The DFT code and BoltzTraP2 26.3.1", "known_error": "In our tests on 28 metals, its plasma frequencies missed the measured ones by 13% in the median and were mostly too high, most of all in the magnets Fe and FeSn, at 1.7 and 2.6 times the measured."}, "notes": ["BoltzTraP2 interpolated the bands from 793 irreducible k-points. The sums over the Fermi surface are at 300 K, without spin–orbit coupling. The plasma frequency is Drude's, unscreened. All electrons are taken to have one mean free path λ, which isn't calculated. Correlations that make electrons heavier are left out."], "values": {"plasma_frequency_eV": 3.76, "rms_fermi_velocity_1e5_m_per_s": 4.67, "resistivity_times_mean_free_path_1e-16_ohm_m2": 17.2, "lowest_plasma_frequency_eV": 3.61, "highest_plasma_frequency_eV": 4.01, "resistivity_times_mean_free_path_along_best_axis_1e-16_ohm_m2": 15.3, "resistivity_times_mean_free_path_along_worst_axis_1e-16_ohm_m2": 18.6}, "structure": {"cell": {"a": 5.2, "b": 15.708, "c": 7.406}, "sites": [["Ba", "2a", 0, 0, 0], ["Y", "2d", 0, 0, 0.5], ["Y", "4i", 0, 0.3302, 0], ["Y", "4j", 0, 0.335, 0.5], ["Ag", "4l", 0, 0.5, 0.2799], ["Ag", "8n", 0, 0.1766, 0.2634]], "relaxed_in": "r²SCAN", "starting_structure": "a guess, made by putting other elements into a known structure and scaling its cell"}, "ground_state": {"method": "r²SCAN", "program": "dft", "energy_above_hull_meV_per_atom": 61, "magnetic_order": "none"}, "notes_on_the_results": {"notes": ["The plasma frequency is 4.01 eV along a, 3.66 along b and 3.61 along c, with a root mean square of 3.76. On their own k-mesh, these sums have 0.63 states per eV and atom at the Fermi level.", "The resistivity times λ is 15.3 × 10⁻¹⁶ Ω m² along a, 18.3 along b and 18.6 along c, with a harmonic mean of 17.2."]}, "run_times": {"this_property": ["r²SCAN single point with band energies, 7 runs (12 atoms, 144 k-points): from 15 s (bands at 60 k-points) to 39 s (bands at 793 k-points) on 16 vCPUs (AMD EPYC), summing to 2.9 min.", "BoltzTraP2, band interpolation and Boltzmann transport, 4 runs (12 atoms, 10 bands): from 4 s (60 irreducible k-points) to 11 s (793 irreducible k-points) on 4 vCPUs (AMD EPYC), summing to 27 s.", "Together these used 48 vCPU-minutes."]}}